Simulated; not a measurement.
{"formula": "SrSbF7", "space_group": "P-1", "property": "orbital make-up of the electronic states", "method": {"name": "r²SCAN, with Löwdin's projections of the states", "program": "our DFT code", "known_error": "In our tests on 61 crystals, our DFT code and VASP agreed within 0.05 eV on a centre and 1 point on a share nine times in ten, but another choice of orbitals often changes a share by 10 to 60% of itself, and typically moves a centre by 0.1 eV, or by 0.3 for an early metal's d and 0.7 for a metal's p."}, "notes": ["Our DFT code projects the states on free atoms' orbitals, made orthogonal by Löwdin's method, and our own script averages over energy, so counts and shares are approximate.", "A shell's centre is the mean energy of the middle 80% of its filled states, over all its element's atoms, and its marks are the means around their 10% and 90% points. Its count includes its share of the bonds, so a formally empty shell has one too.", "What a shell has below the lowest energy that is counted, as in the 2s bands of N, O and F, is left out, so its count can be short.", "Energies are from the valence-band top, and states are counted down to −12 eV, or −17 for Sb 5s. A shell may have gaps between its marks, so its centre is a mean and needn't be a level. Weight in a distant band can pull a mark far out, and the centre too.", "The shares of the highest filled and the lowest empty state are means over any states that are degenerate with them. Those within 0.3 eV can differ, since a flatter band nearby can outweigh that state.", "The rest of the states lies in shells that aren't named, such as most elements' outer s, or in no orbital, as between the atoms. Most metals' empty p shells aren't projected on, so their neighbours' counts and shares take in part of that weight.", "The empty d shell of Sr is projected on for the shares, and not for the counts.", "The d shell of Sr is wide enough to take in part of the neighbours' states, so its weight in the filled states can be too high.", "These states are calculated without spin–orbit coupling, which would split Sb 5p.", "The remaining notes are on the crystal's structure and ground state.", "The gap of a halide in r²SCAN is typically 25 to 35% too narrow, by our tests."], "caution": "The crystal's structure or ground state is in some doubt; see the notes after the results.", "values": {"filled_shells": {"Sb 5s": {"electrons_per_atom": 0.6, "centre_eV": -7.9, "lower_mark_eV": -8.0, "upper_mark_eV": -7.8}, "Sb 5p": {"electrons_per_atom": 0.8, "centre_eV": -4.8, "lower_mark_eV": -5.1, "upper_mark_eV": -3.4}, "F 2p": {"electrons_per_atom": 5.6, "centre_eV": -2.39, "lower_mark_eV": -4.7, "upper_mark_eV": -0.7}}, "shares_within_0.3_eV_of_the_valence_band_top_percent": {"F 2p": 96, "Sr 4d": 2, "the rest": 1}, "shares_within_0.3_eV_of_the_conduction_band_bottom_percent": {"Sb 5s": 42, "F 2p": 30, "Sr 4d": 2, "the rest": 25}, "shares_of_the_highest_filled_state_percent": {"F 2p": 97, "Sr 4d": 1, "the rest": 2}, "shares_of_the_lowest_empty_state_percent": {"Sb 5s": 40, "F 2p": 27, "Sr 4d": 2, "the rest": 31}}, "structure": {"cell": {"a": 4.716, "b": 7.368, "c": 8.068, "alpha": 104.03, "beta": 83.98, "gamma": 98.64}, "sites": [["Sr", "2i", 0.2423, 0.3234, 0.3459], ["Sb", "2i", 0.3296, 0.1828, 0.8203], ["F", "2i", 0.0947, -0.0506, 0.8206], ["F", "2i", 0.1923, 0.1822, 0.6064], ["F", "2i", 0.0365, 0.3173, 0.9388], ["F", "2i", 0.2547, 0.6005, 0.5808], ["F", "2i", 0.4266, 0.5914, 0.1969], ["F", "2i", 0.5377, 0.8074, 0.9631], ["F", "2i", 0.6191, 1.0373, 0.705]], "relaxed_in": "r²SCAN", "starting_structure": "a guess, made by putting other elements into another crystal's structure, and relaxing or resizing it with learned potentials"}, "ground_state": {"method": "r²SCAN", "program": "our DFT code", "energy_above_hull_meV_per_atom": 0, "magnetic_order": "none"}, "notes_on_the_results": {"notes": ["The remaining notes are on the crystal's structure and ground state.", "The crystal's relaxation moved far from the starting structure."]}, "run_times": {"this_property": ["Our DFT code, r²SCAN single point with density of states, 2 runs (18 atoms, 96 k-points, 672-point k-mesh for the density of states): 46 to 49 s each on 16 vCPUs (AMD EPYC).", "Of these, the runs added for the analysis of the shells (methods run: r²SCAN) used 12 vCPU-minutes.", "Of these, the runs added for the analysis of the band edges (methods run: r²SCAN) used 13 vCPU-minutes.", "A calculation may also rest on runs that weren't added for it."]}}